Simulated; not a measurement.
{"material": "P6₃/mmc WSe₂(0001) on Fd-3m MgAl₂O₄(111)", "family": "junctions of semiconductors and insulators", "design": {"substrate": "MgAl2O4", "film": "WSe2", "fit": 1}, "method": "One abrupt interface between two stoichiometric slabs in vacuum, at 0 K, with the film strained to the substrate. Indices are on the axes of each space group's standard setting. Each crystal was relaxed beforehand in r²SCAN+rVV10 in VASP. The learned potential PET-MAD ranked its faces and endings, and with D3 chose the arrangement, and but for magnetic metals and some other magnets set the film's thinning and inner displacements and each slab's far face, which DFT holds as they are. r²SCAN+rVV10 in our DFT code (PAW, 480 eV, dipole correction) relaxed up to 6 Å on each side of the interface, and the same atoms of each slab alone, for up to three pairs of endings. The values are those of the pair with the highest work of separation less the cost of its two cuts, which is the potential's less what the bare slabs gain in DFT. Band edges are those of the unstrained bulk crystals in HSE06, plus any spin–orbit shift from r²SCAN in VASP, lined up by the atoms' potentials in each slab's middle, and followed to the interface along any field there.", "check_against_measurements": {"summary": "The valence offsets were compared with published measurements on 103 pairs, whatever face was measured, and the conduction offsets on 40, many of them derived from measured gaps. They were 0.91 and 0.93 eV off (root mean square). Half of the valence offsets were within 0.38 eV, but 19 missed by over 1 eV, and the worst by 3.9 eV. Sorted afterwards, those with a face that is said to be made neutral by a partly filled plane, or with a warning of a field, did no better than predicting no change, and those with a gap of over 6 eV were about 1.2 eV off. The work and the dipole are unchecked. About a fifth of the library was added after this comparison: most of its magnets, ordered alloys and semimetals, every crystal of over 24 atoms, and those with Pr, Nd or a noble gas.", "properties": {"valence offset": {"bar": "missed, with a mean error in a change of 0.92 eV, against a bar of 0.35 and 1.76 for predicting no change", "least_change_taken_as_resolved": "0.95 eV"}, "conduction offset": {"bar": "missed, with a mean error in a change of 0.70 eV, against a bar of 0.35 and 1.42 for predicting no change", "least_change_taken_as_resolved": "0.95 eV"}}}, "known_limit": "Our DFT code often warns that a k-mesh, which is shifted off Γ, lacks the crystal's symmetry. For 107 bulk crystals with that warning, the HSE06 gaps were within 0.1 eV of VASP's. Its effect on the slabs is untested.", "warnings": ["Nothing tests how far the two crystals would react in time, or whether this interface could be grown. Other faces, endings or oxygen contents can give very different values."], "caution": "Some of these results are doubtful; see the notes after them.", "substrate": {"formula": "MgAl2O4", "space_group": "Fd-3m", "lattice_lengths_A": [8.062, 8.062, 8.062], "face": "(111)", "cells_in_the_ending": 2, "outer_planes_before_relaxing": "Al, Mg₂ at 0.6 Å, O₈ at 1.3 Å, Al₆ at 2.3 Å", "on_the_relaxed_bare_face": "each element's outermost atom lies at a depth of 0.0 Å for Al, 0.3 Å for Mg and 0.6 Å for O", "hse06_gap_eV": 7.27, "r2scan_rvv10_gap_without_spin_orbit_coupling_eV": 6.22, "spin_orbit_coupling_included": false, "bare_ionisation_energy_eV": 5.28, "bare_electron_affinity_eV": -1.99}, "film": {"formula": "WSe2", "space_group": "P6_3/mmc", "lattice_lengths_A": [3.299, 3.299, 13.083], "face": "(0001)", "cells_in_the_ending": 1, "outer_planes_before_relaxing": "Se, W at 1.7 Å", "on_the_relaxed_bare_face": "each element's outermost atom lies at a depth of 0.0 Å for Se and 1.7 Å for W", "note": "The lattice lengths are the unstrained crystal's, and the bare levels the strained film's.", "hse06_gap_eV": 1.42, "r2scan_rvv10_gap_without_spin_orbit_coupling_eV": 1.12, "spin_orbit_coupling_included": true, "bare_ionisation_energy_eV": 5.11, "bare_electron_affinity_eV": 3.69}, "fit": "6 cells of WSe₂(0001) on 2 of MgAl₂O₄(111), with [1-100] along [1-10], in 56.3 Å² and 184 atoms; the film is strained by −0.2% and −0.2% in the plane and +0.5% along its normal", "values": {"valence_offset_eV": 0.5, "conduction_offset_eV": -5.36, "work_of_separation_J_per_m2": 0.74, "shortest_distance_across_A": 2.43, "interface_dipole_eV": 0.32, "alignment": "straddling (type I), with the lower conduction edge in WSe₂ and the higher valence edge in WSe₂"}, "standard_errors": {}, "definitions": {"valence_offset_eV": "The film's valence edge less the substrate's.", "conduction_offset_eV": "The film's conduction edge less the substrate's.", "work_of_separation_J_per_m2": "The energy to part the interface into two relaxed slabs, with the film still strained.", "shortest_distance_across_A": "The shortest distance between an atom of the substrate and one of the film.", "interface_dipole_eV": "How far joining raises the film's levels against the substrate's, from where a common vacuum level puts them."}, "search": ["the learned potential PET-MAD, with D3's dispersion, relaxed 32 placings, and has a work of separation of 0.99 J/m² for this one", "MgAl₂O₄(111) is made neutral by a partly filled outer plane, and ends, before relaxing and in 2 cells of its face, in Al, Mg₂ at 0.6 Å, O₈ at 1.3 Å, Al₆ at 2.3 Å", "WSe₂ ends, before relaxing and in one cell of its face, in Se, W at 1.7 Å"], "other_endings": [], "bonding": "shortest distance across 2.43 Å (Se–Al, the film's atom first); contacts within 1.17 times their covalent radii and 0.7 Å of both atoms' shortest: Se–Al 1.8 per nm² at 2.43 Å, Se–Mg 3.6 per nm² at 2.76–2.80 Å", "structure": {"cell_A": [[-2.85, 4.937, 0.0], [-8.551, -4.937, 0.0], [0.0, 0.0, 57.6]], "symbols": "Al Mg Mg O O O O O O O O Al Al Al Al Al Al O O O O O O O O Mg Mg Al Al Mg Mg O O O O O O O O Al Al Al Al Al Al O O O O O O O O Mg Mg Al Al Mg Mg O O O O O O O O Al Al Al Al Al Al O O O O O O O O Mg Mg Al Al Mg Mg O O O O O O O O Al Al Al Al Al Al O O O O O O O O Mg Mg Al Se W Se Se W Se Se W Se Se W Se Se W Se Se W Se Se W Se Se W Se Se W Se Se W Se Se W Se Se W Se Se W Se Se W Se Se W Se Se W Se Se W Se Se W Se Se W Se Se W Se Se W Se Se W Se Se W Se Se W Se", "substrate_atoms": 112, "positions_from_the_learned_potential_A": [[-5.71, 3.28, 6.99], [-8.65, 1.59, 7.36], [-2.75, 1.71, 7.44], [-7.18, -2.41, 8.07], [-4.18, -2.41, 7.79], [-8.53, -0.07, 8.07], [-4.41, 2.51, 7.77], [-9.87, -2.41, 8.11], [-2.88, -0.14, 7.77], [-2.87, 4.93, 8.09], [-5.69, 0.01, 8.1], [-4.37, -0.79, 9.07], [-4.16, 4.18, 9.1], [-5.72, 1.55, 9.07], [-9.93, -0.8, 8.97], [-7.17, -0.85, 8.94], [-8.51, -3.26, 8.97], [-2.85, -1.64, 9.86], [-8.52, -1.63, 10.04], [-6.94, 0.78, 10.21], [-7.32, -4.22, 10.19], [-5.65, -1.46, 10.21], [-1.31, 0.7, 10.2], [-4.38, 0.76, 10.14], [-2.9, 3.45, 10.2], [-8.59, 1.62, 10.77], [-2.81, 1.67, 10.82], [-8.54, -4.93, 11.38], [-5.72, -0.01, 11.4], [-5.7, 3.29, 11.89], [-8.55, -1.65, 11.94], [-4.43, -0.73, 12.62], [-1.27, -0.73, 12.62], [-5.7, 1.47, 12.62], [-10.13, -0.73, 12.62], [-6.97, -0.73, 12.62], [-8.55, -3.47, 12.62], [-5.7, -3.29, 12.74], [-2.85, 1.65, 12.74], [-1.43, 0.82, 13.72], [-7.13, -4.11, 13.72], [-2.85, 3.29, 13.72], [-7.13, 0.82, 13.72], [-4.28, 0.82, 13.72], [-5.7, -1.65, 13.72], [-0.0, -0.0, 14.69], [-5.7, -0.0, 14.69], [-4.12, 2.38, 14.82], [-4.43, -2.56, 14.82], [-2.85, 0.18, 14.82], [-6.97, -2.56, 14.82], [-1.58, 2.38, 14.82], [-8.55, 0.18, 14.82], [-2.85, -1.65, 15.46], [-8.55, -1.65, 15.46], [-5.7, -3.29, 16.05], [-2.85, 1.65, 16.05], [-0.0, -0.0, 16.63], [-5.7, -0.0, 16.63], [-1.58, 0.91, 17.27], [-6.97, -4.03, 17.27], [-2.85, 3.11, 17.27], [-7.28, 0.91, 17.27], [-4.12, 0.91, 17.27], [-5.7, -1.82, 17.27], [-2.85, -1.65, 17.4], [-8.55, -1.65, 17.4], [-7.13, -2.47, 18.37], [-4.28, -2.47, 18.37], [-8.55, 0.0, 18.37], [-4.28, 2.47, 18.37], [-1.43, 2.47, 18.37], [-2.85, -0.0, 18.37], [-5.7, -3.29, 19.35], [-2.85, 1.65, 19.35], [-9.82, -0.91, 19.47], [-1.58, -0.91, 19.47], [-8.55, -3.11, 19.47], [-4.12, -0.91, 19.47], [-7.28, -0.91, 19.47], [-5.7, 1.82, 19.47], [-11.4, 0.0, 20.18], [-5.7, -0.0, 20.19], [-2.83, -1.63, 20.7], [-8.56, -1.65, 20.73], [-8.59, 1.62, 21.28], [-2.81, 1.67, 21.32], [-7.25, -2.35, 21.89], [-7.01, 2.54, 21.92], [-8.51, -0.17, 21.89], [-4.45, 2.52, 21.89], [-9.79, -2.36, 21.92], [-2.89, -0.18, 21.89], [-2.87, 4.92, 22.07], [-5.7, -0.0, 22.18], [-4.19, -0.85, 23.0], [-4.23, 4.14, 23.17], [-5.69, 1.73, 23.0], [-10.02, -0.83, 23.15], [-7.22, -0.88, 22.98], [-8.58, -3.32, 23.15], [-2.87, -1.66, 23.99], [-8.52, -1.63, 24.01], [-6.99, 0.77, 24.25], [-7.22, -4.17, 24.02], [-5.68, -1.5, 24.25], [-1.36, 0.76, 24.06], [-4.4, 0.76, 24.24], [-2.87, 3.38, 24.06], [-5.78, -3.34, 24.7], [-2.78, 1.68, 24.71], [-5.7, 0.0, 25.07], [-0.95, 1.62, 50.61], [-8.55, -1.67, 48.95], [-0.95, 1.62, 47.28], [-8.56, -1.67, 43.97], [-0.96, 1.62, 42.3], [-8.56, -1.67, 40.63], [-0.96, 1.63, 37.4], [-8.56, -1.67, 35.73], [-0.96, 1.62, 34.06], [-8.55, -1.66, 30.76], [-9.47, -3.3, 29.09], [-8.56, -1.67, 27.4], [-3.8, -0.02, 50.61], [-2.85, 1.62, 48.95], [-3.8, -0.02, 47.28], [-2.86, 1.62, 43.97], [-3.81, -0.02, 42.3], [-2.86, 1.62, 40.63], [-3.81, -0.02, 37.4], [-2.86, 1.63, 35.73], [-3.81, -0.02, 34.06], [-2.84, 1.64, 30.75], [-3.76, -0.02, 29.1], [-2.83, 1.65, 27.46], [-3.8, 3.27, 50.61], [-2.85, 4.91, 48.95], [-3.8, 3.27, 47.28], [-2.86, 4.91, 43.97], [-3.81, 3.27, 42.3], [-2.86, 4.91, 40.63], [-3.81, 3.27, 37.4], [-2.86, 4.92, 35.73], [-3.81, 3.27, 34.06], [-2.85, 4.93, 30.76], [-3.81, 3.3, 29.09], [-2.85, 4.92, 27.4], [-6.65, -1.67, 50.61], [-5.7, -0.02, 48.95], [-6.65, -1.67, 47.28], [-5.71, -0.02, 43.97], [-6.66, -1.67, 42.3], [-5.71, -0.02, 40.63], [-6.66, -1.67, 37.4], [-5.71, -0.02, 35.73], [-6.66, -1.67, 34.06], [-5.7, -0.01, 30.74], [-6.68, -1.68, 29.09], [-5.7, -0.0, 27.5], [-6.65, 1.62, 50.61], [-5.7, 3.27, 48.95], [-6.65, 1.62, 47.28], [-5.71, 3.27, 43.97], [-6.66, 1.62, 42.3], [-5.71, 3.27, 40.63], [-6.66, 1.63, 37.4], [-5.71, 3.27, 35.73], [-6.66, 1.62, 34.06], [-5.69, 3.29, 30.77], [-6.65, 1.68, 29.09], [-5.68, 3.29, 27.4], [-9.5, -0.02, 50.61], [-8.55, 1.62, 48.95], [-9.5, -0.02, 47.28], [-8.56, 1.62, 43.97], [-9.51, -0.02, 42.3], [-8.56, 1.62, 40.63], [-9.51, -0.02, 37.4], [-8.56, 1.63, 35.73], [-9.51, -0.02, 34.06], [-8.55, 1.63, 30.76], [-9.51, -0.03, 29.09], [-8.56, 1.63, 27.45]], "relaxed_positions_A": [[-5.71, 3.28, 6.99], [-8.65, 1.59, 7.36], [-2.75, 1.71, 7.44], [-7.18, -2.41, 8.07], [-4.18, -2.41, 7.79], [-8.53, -0.07, 8.07], [-4.41, 2.51, 7.77], [-9.87, -2.41, 8.11], [-2.88, -0.14, 7.77], [-2.87, 4.93, 8.09], [-5.69, 0.01, 8.1], [-4.37, -0.79, 9.07], [-4.16, 4.18, 9.1], [-5.72, 1.55, 9.07], [-9.93, -0.8, 8.97], [-7.17, -0.85, 8.94], [-8.51, -3.26, 8.97], [-2.85, -1.64, 9.86], [-8.52, -1.63, 10.04], [-6.94, 0.78, 10.21], [-7.32, -4.22, 10.19], [-5.65, -1.46, 10.21], [-1.31, 0.7, 10.2], [-4.38, 0.76, 10.14], [-2.9, 3.45, 10.2], [-8.59, 1.62, 10.77], [-2.81, 1.67, 10.82], [-8.54, -4.93, 11.38], [-5.72, -0.01, 11.4], [-5.7, 3.29, 11.89], [-8.55, -1.65, 11.94], [-4.43, -0.73, 12.62], [-1.27, -0.73, 12.62], [-5.7, 1.47, 12.62], [-10.13, -0.73, 12.62], [-6.97, -0.73, 12.62], [-8.55, -3.47, 12.62], [-5.7, -3.29, 12.74], [-2.85, 1.65, 12.74], [-1.43, 0.82, 13.72], [-7.13, -4.11, 13.72], [-2.85, 3.29, 13.72], [-7.13, 0.82, 13.72], [-4.28, 0.82, 13.72], [-5.7, -1.65, 13.72], [0.0, 0.0, 14.69], [-5.7, 0.0, 14.69], [-4.12, 2.38, 14.82], [-4.43, -2.56, 14.82], [-2.85, 0.18, 14.82], [-6.97, -2.56, 14.82], [-1.58, 2.38, 14.82], [-8.55, 0.18, 14.82], [-2.85, -1.65, 15.46], [-8.55, -1.65, 15.46], [-5.7, -3.29, 16.05], [-2.85, 1.65, 16.05], [0.0, 0.0, 16.63], [-5.7, 0.0, 16.63], [-1.58, 0.91, 17.27], [-6.97, -4.03, 17.27], [-2.85, 3.11, 17.27], [-7.28, 0.91, 17.27], [-4.12, 0.91, 17.27], [-5.7, -1.82, 17.27], [-2.85, -1.65, 17.4], [-8.55, -1.65, 17.4], [-7.13, -2.47, 18.37], [-4.28, -2.47, 18.37], [-8.55, 0.0, 18.37], [-4.28, 2.47, 18.37], [-1.43, 2.47, 18.37], [-2.85, 0.0, 18.37], [-5.7, -3.29, 19.35], [-2.85, 1.65, 19.35], [-9.82, -0.91, 19.47], [-1.58, -0.91, 19.47], [-8.55, -3.11, 19.47], [-4.12, -0.91, 19.47], [-7.28, -0.91, 19.47], [-5.7, 1.82, 19.47], [-11.4, 0.0, 20.15], [-5.7, -0.0, 20.16], [-2.83, -1.63, 20.68], [-8.57, -1.66, 20.71], [-8.59, 1.62, 21.25], [-2.81, 1.67, 21.29], [-7.26, -2.37, 21.92], [-7.01, 2.53, 21.94], [-8.53, -0.16, 21.92], [-4.44, 2.53, 21.91], [-9.79, -2.36, 21.94], [-2.88, -0.18, 21.91], [-2.86, 4.93, 22.08], [-5.7, -0.0, 22.17], [-4.2, -0.85, 22.99], [-4.24, 4.13, 23.15], [-5.69, 1.73, 22.99], [-10.01, -0.83, 23.15], [-7.22, -0.88, 22.98], [-8.57, -3.32, 23.15], [-2.88, -1.66, 24.0], [-8.52, -1.63, 24.04], [-6.99, 0.77, 24.24], [-7.24, -4.18, 24.06], [-5.68, -1.5, 24.24], [-1.34, 0.75, 24.08], [-4.39, 0.75, 24.23], [-2.87, 3.4, 24.08], [-5.76, -3.33, 24.59], [-2.79, 1.68, 24.64], [-5.69, 0.0, 25.04], [-0.94, 1.63, 50.52], [-8.54, -1.66, 48.86], [-0.94, 1.63, 47.19], [-8.55, -1.66, 43.88], [-0.95, 1.63, 42.21], [-8.55, -1.66, 40.54], [-0.95, 1.64, 37.31], [-8.55, -1.65, 35.64], [-0.95, 1.64, 33.97], [-8.57, -1.66, 30.72], [-9.46, -3.3, 29.01], [-8.56, -1.66, 27.3], [-3.79, -0.01, 50.52], [-2.84, 1.63, 48.86], [-3.79, -0.01, 47.19], [-2.85, 1.63, 43.88], [-3.8, -0.01, 42.21], [-2.85, 1.64, 40.54], [-3.8, -0.01, 37.31], [-2.85, 1.64, 35.64], [-3.8, -0.01, 33.97], [-2.83, 1.65, 30.68], [-3.75, -0.03, 29.05], [-2.84, 1.64, 27.39], [-3.79, 3.28, 50.52], [-2.84, 4.93, 48.86], [-3.79, 3.28, 47.19], [-2.85, 4.93, 43.88], [-3.8, 3.28, 42.21], [-2.85, 4.93, 40.54], [-3.8, 3.28, 37.31], [-2.85, 4.93, 35.64], [-3.8, 3.28, 33.97], [-2.85, 4.93, 30.69], [-3.81, 3.31, 29.02], [-2.85, 4.92, 27.3], [-6.64, -1.66, 50.52], [-5.69, -0.01, 48.86], [-6.64, -1.66, 47.19], [-5.7, -0.01, 43.88], [-6.65, -1.66, 42.21], [-5.7, -0.01, 40.54], [-6.65, -1.65, 37.31], [-5.7, -0.01, 35.64], [-6.65, -1.65, 33.97], [-5.7, -0.01, 30.68], [-6.7, -1.68, 29.04], [-5.7, -0.0, 27.47], [-6.64, 1.63, 50.52], [-5.69, 3.28, 48.86], [-6.64, 1.63, 47.19], [-5.7, 3.28, 43.88], [-6.65, 1.63, 42.21], [-5.7, 3.28, 40.54], [-6.65, 1.64, 37.31], [-5.7, 3.28, 35.64], [-6.65, 1.64, 33.97], [-5.68, 3.29, 30.74], [-6.65, 1.69, 29.05], [-5.69, 3.29, 27.32], [-9.49, -0.01, 50.52], [-8.54, 1.63, 48.86], [-9.49, -0.01, 47.19], [-8.55, 1.63, 43.88], [-9.5, -0.01, 42.21], [-8.55, 1.64, 40.54], [-9.5, -0.01, 37.31], [-8.55, 1.64, 35.64], [-9.5, -0.01, 33.97], [-8.57, 1.62, 30.7], [-9.51, -0.05, 29.02], [-8.56, 1.63, 27.39]], "largest_force_eV_per_A": 0.032}, "notes_on_the_results": {"warnings": ["The slab of MgAl₂O₄ carries a field, by which its levels are put 0.25 eV lower at the interface than in its middle. The values are less sure for that.", "Alone, the slab of MgAl₂O₄ has states deep in its gap, as a face that isn't fully reconstructed does. Its bare levels, the dipole and the work may therefore be far from a real surface's, and so may the line-up where the crystals hardly bond."]}, "run_times": ["structure search with the learned potential PET-MAD and D3 (184 atoms): 426 s on 16 vCPUs (AMD EPYC).", "r²SCAN+rVV10 potentials and edges of a bulk crystal in our DFT code, 2 runs (6 to 14 atoms): 4 to 6 s each on 16 vCPUs (AMD EPYC).", "HSE06 band edges of a bulk crystal in our DFT code, 2 runs (6 to 14 atoms): 11 to 15 s each on 16 vCPUs (AMD EPYC, Intel Xeon).", "r²SCAN+rVV10 relaxation of a slab in our DFT code, 3 runs (72 to 184 atoms): 113 to 1,302 s each on 16 vCPUs (AMD EPYC, Intel Xeon).", "r²SCAN+rVV10 single point of a slab in our DFT code, 3 runs (72 to 184 atoms): 51 to 476 s each on 16 vCPUs (AMD EPYC, Intel Xeon)."]}